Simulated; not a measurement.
{"series": "Ordered monolayers: R = ethyl; bare Cu(100); 5.26 molecules per nm²", "what_changes": "the head", "about": "These values are gathered from the members' own records, and the series may have further members that aren't given here. A pair of members is compared in the methods that have both. The methods disagree on it if two put it in opposite orders, each by more than any stated margin, and it's otherwise too close to tell if one is within that margin. Signs are counted likewise. A percentage is null where the mean size is within the margin. Agreement between methods doesn't show that they're right.", "quantities": [{"quantity": "the energy of the equation, per molecule, in eV", "methods_and_checks": ["Plane-wave PAW DFT in VASP 6.6.1, at 0 K with no vibrations. rev-vdW-DF2 relaxed the structures, and r²SCAN+rVV10, optB88-vdW and BEEF-vdW are single points on those. These calculations missed our marks against measured monolayers, as their changes of work function are off by 69 to 87%, mostly too negative, and their energies are unchecked. A second, harder search of 55 random layers found a packing over 0.1 eV lower for 3 of them, by up to 0.3 eV (16%). It moved their changes of work function, which depend strongly on the packing, by about 0.14 eV (12%) on average, and by up to 1.6 eV."], "members": [{"member": "R–COOH → RCOO* + ½ H₂", "rev-vdW-DF2": -1.06, "r²SCAN+rVV10": -1.34, "optB88-vdW": -1.25, "BEEF-vdW": -0.74}, {"member": "R–PO(OH)₂ → RPO₃H* + ½ H₂", "note": "A proton has passed between the cell's heads, which hold 0 and 2 acidic H, so the equation gives only their average form.", "rev-vdW-DF2": -1.79, "r²SCAN+rVV10": -2.1, "optB88-vdW": -2.0, "BEEF-vdW": -1.26}, {"member": "R–SH → RS* + ½ H₂", "rev-vdW-DF2": -1.5, "r²SCAN+rVV10": -1.81, "optB88-vdW": -1.51, "BEEF-vdW": -1.02}], "agreement": {"margin": 0.1, "all methods": {"on_each_member's_sign": {"agree": 3, "disagree": 0}, "on_each_pair's_order": {"agree": 3, "disagree": 0}}, "r²SCAN+rVV10 against rev-vdW-DF2": {"on_each_member's_sign": {"agree": 3, "disagree": 0}, "on_each_pair's_order": {"agree": 3, "disagree": 0}, "mean_difference": -0.3, "mean_absolute_difference_as_percent_of_the_mean_size": 20.7, "mean_absolute_difference_in_changes_between_members_as_percent_of_their_mean_size": 4.1}, "optB88-vdW against rev-vdW-DF2": {"on_each_member's_sign": {"agree": 3, "disagree": 0}, "on_each_pair's_order": {"agree": 3, "disagree": 0}, "mean_difference": -0.137, "mean_absolute_difference_as_percent_of_the_mean_size": 9.4, "mean_absolute_difference_in_changes_between_members_as_percent_of_their_mean_size": 27.4}, "BEEF-vdW against rev-vdW-DF2": {"on_each_member's_sign": {"agree": 3, "disagree": 0}, "on_each_pair's_order": {"agree": 3, "disagree": 0}, "mean_difference": 0.443, "mean_absolute_difference_as_percent_of_the_mean_size": 30.6, "mean_absolute_difference_in_changes_between_members_as_percent_of_their_mean_size": 28.8}}}, {"quantity": "the change of work function, in eV", "methods_and_checks": ["Plane-wave PAW DFT in VASP 6.6.1, at 0 K with no vibrations. rev-vdW-DF2 relaxed the structures, and r²SCAN+rVV10, optB88-vdW and BEEF-vdW are single points on those. These calculations missed our marks against measured monolayers, as their changes of work function are off by 69 to 87%, mostly too negative, and their energies are unchecked. A second, harder search of 55 random layers found a packing over 0.1 eV lower for 3 of them, by up to 0.3 eV (16%). It moved their changes of work function, which depend strongly on the packing, by about 0.14 eV (12%) on average, and by up to 1.6 eV."], "members": [{"member": "R–COOH → RCOO* + ½ H₂", "rev-vdW-DF2": -0.85, "r²SCAN+rVV10": -0.89, "optB88-vdW": -0.79, "BEEF-vdW": -0.66}, {"member": "R–PO(OH)₂ → RPO₃H* + ½ H₂", "note": "A proton has passed between the cell's heads, which hold 0 and 2 acidic H, so the equation gives only their average form.", "rev-vdW-DF2": -0.89, "r²SCAN+rVV10": -0.91, "optB88-vdW": -0.85, "BEEF-vdW": -0.71}, {"member": "R–SH → RS* + ½ H₂", "rev-vdW-DF2": -1.95, "r²SCAN+rVV10": -2.04, "optB88-vdW": -1.87, "BEEF-vdW": -1.76}], "agreement": {"margin": 0.3, "all methods": {"on_each_member's_sign": {"agree": 3, "disagree": 0}, "on_each_pair's_order": {"agree": 2, "disagree": 0, "too_close_to_tell": 1}}, "r²SCAN+rVV10 against rev-vdW-DF2": {"on_each_member's_sign": {"agree": 3, "disagree": 0}, "on_each_pair's_order": {"agree": 2, "disagree": 0, "too_close_to_tell": 1}, "mean_difference": -0.05, "mean_absolute_difference_as_percent_of_the_mean_size": 4.1, "mean_absolute_difference_in_changes_between_members_as_percent_of_their_mean_size": 6.4}, "optB88-vdW against rev-vdW-DF2": {"on_each_member's_sign": {"agree": 3, "disagree": 0}, "on_each_pair's_order": {"agree": 2, "disagree": 0, "too_close_to_tell": 1}, "mean_difference": 0.06, "mean_absolute_difference_as_percent_of_the_mean_size": 4.9, "mean_absolute_difference_in_changes_between_members_as_percent_of_their_mean_size": 3.6}, "BEEF-vdW against rev-vdW-DF2": {"on_each_member's_sign": {"agree": 3, "disagree": 0}, "on_each_pair's_order": {"agree": 2, "disagree": 0, "too_close_to_tell": 1}, "mean_difference": 0.187, "mean_absolute_difference_as_percent_of_the_mean_size": 15.2, "mean_absolute_difference_in_changes_between_members_as_percent_of_their_mean_size": 0.9}}}]}